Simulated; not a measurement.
{"formula": "K2Mg2Ge2O7", "space_group": "P-31m", "property": "Bader charges", "method": {"name": "r²SCAN, with Bader's analysis of the density", "program": "our DFT code", "known_error": "In our tests on over 100 crystals, our DFT code's and VASP's mean charges of an element differed by 0.01 e in the median, and by about 0.3 e at most, in perchlorates, where our DFT code's match a calculation with all the electrons."}, "notes": ["A Bader charge is not an oxidation state: in a salt it's usually smaller, and in an alloy it also counts how the atoms share the space.", "Our own script averages the atoms' charges, and gives any maximum of the density on a bond between two like atoms of a non-metal or metalloid to those atoms.", "The remaining notes are on the crystal's structure and ground state.", "The gap in r²SCAN is typically 20 to 30% too narrow, by our tests."], "structure": {"cell": {"a": 5.198, "c": 6.774}, "sites": [["K", "2c", "1/3", "2/3", 0], ["Mg", "2d", "1/3", "2/3", 0.5], ["Ge", "2e", 0, 0, 0.2673], ["O", "1a", 0, 0, 0], ["O", "6k", 0.3287, 0, 0.3241]], "relaxed_in": "r²SCAN", "starting_structure": "a guess, made by putting other elements into another crystal's structure, and relaxing or resizing it with learned potentials"}, "values": {"mean_charges_e": {"K": 0.84, "Mg": 1.76, "Ge": 2.41, "O": -1.43}, "mean_basin_volumes_Å3": {"K": 16.4, "Mg": 4.7, "Ge": 7.7, "O": 14.4}}, "ground_state": {"method": "r²SCAN", "program": "our DFT code", "energy_above_hull_meV_per_atom": 0, "magnetic_order": "none"}, "run_times": {"this_property": ["Our DFT code, r²SCAN single point with Bader charges (13 atoms, 294 k-points): 20 s on 4 vCPUs (Intel Xeon)."]}}